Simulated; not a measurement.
{"material": "I4/mmm Bi₂O₂Te(101) on P-3m1 La₂O₃(01-11)", "family": "junctions of semiconductors and insulators", "design": {"substrate": "La2O3", "film": "Bi2O2Te", "fit": 1}, "method": "One abrupt interface between two stoichiometric slabs in vacuum, at 0 K, with the film strained to the substrate. Indices are on the axes of each space group's standard setting. Each crystal was relaxed beforehand in r²SCAN+rVV10 in VASP. The learned potential PET-MAD ranked its faces and endings, and with D3 chose the arrangement, and but for magnetic metals and some other magnets set the film's thinning and inner displacements and each slab's far face, which DFT holds as they are. r²SCAN+rVV10 in our DFT code (PAW, 480 eV, dipole correction) relaxed up to 6 Å on each side of the interface, and the same atoms of each slab alone, for up to three pairs of endings. The values are those of the pair with the highest work of separation less the cost of its two cuts, which is the potential's. Band edges are those of the unstrained bulk crystals in HSE06, plus any spin–orbit shift, lined up by the atoms' potentials in each slab's middle, and followed to the interface along any field there. The spin–orbit shifts of Bi₂O₂Te are HSE06's own, on that build. They're how far the whole zone's edges move, against the mean potential, when the coupling is turned on. The spin–orbit shifts of La₂O₃ are from r²SCAN in VASP. A bare slab's levels follow its field only until a band edge reaches the Fermi level, but the dipole follows it all the way, as the joined cell's levels do.", "check_against_measurements": {"summary": "The valence offsets were compared with published measurements on 103 pairs, whatever face was measured, and the conduction offsets on 40, many of them derived from measured gaps. They were 0.91 and 0.93 eV off (root mean square). Half of the valence offsets were within 0.38 eV, but 19 missed by over 1 eV, and the worst by 3.9 eV. Sorted afterwards, those with a face that is said to be made neutral by a partly filled plane, or with a warning of a field, did no better than predicting no change, and those with a gap of over 6 eV were about 1.2 eV off. The work and the dipole are unchecked. About a fifth of the library was added after this comparison: most of its magnets, ordered alloys and semimetals, every crystal of over 24 atoms, and those with Pr, Nd or a noble gas.", "properties": {"valence offset": {"bar": "missed, with a mean error in a change of 0.92 eV, against a bar of 0.35 and 1.76 for predicting no change", "least_change_taken_as_resolved": "0.95 eV"}, "conduction offset": {"bar": "missed, with a mean error in a change of 0.70 eV, against a bar of 0.35 and 1.42 for predicting no change", "least_change_taken_as_resolved": "0.95 eV"}}}, "known_limit": "Our DFT code often warns that a k-mesh, which is shifted off Γ, lacks the crystal's symmetry. For 107 bulk crystals with that warning, the HSE06 gaps were within 0.1 eV of VASP's. Its effect on the slabs is untested.", "warnings": ["Nothing tests how far the two crystals would react in time, or whether this interface could be grown. Other faces, endings or oxygen contents can give very different values."], "caution": "Some of these results are doubtful; see the notes after them.", "substrate": {"formula": "La2O3", "space_group": "P-3m1", "lattice_lengths_A": [3.924, 3.924, 6.077], "face": "(01-11)", "cells_in_the_ending": 1, "outer_planes_before_relaxing": "O, LaO at 0.8 Å, La at 1.2 Å, O at 1.9 Å", "on_the_relaxed_bare_face": "each element's outermost atom lies at a depth of 0.0 Å for O and 0.6 Å for La", "hse06_gap_eV": 5.27, "r2scan_rvv10_gap_without_spin_orbit_coupling_eV": 4.18, "spin_orbit_coupling_included": true, "bare_ionisation_energy_eV": 5.92, "bare_electron_affinity_eV": 0.65}, "film": {"formula": "Bi2O2Te", "space_group": "I4/mmm", "lattice_lengths_A": [3.98, 3.98, 12.696], "face": "(101)", "cells_in_the_ending": 1, "outer_planes_before_relaxing": "Bi, O at 0.4 Å, Te at 1.3 Å, O at 2.3 Å", "on_the_relaxed_bare_face": "each element's outermost atom lies at a depth of 0.0 Å for Bi, 0.3 Å for O and 1.0 Å for Te", "note": "The lattice lengths are the unstrained crystal's, and the bare levels the strained film's.", "hse06_gap_eV": 0.1, "r2scan_rvv10_gap_without_spin_orbit_coupling_eV": 0.18, "spin_orbit_coupling_included": true, "bare_ionisation_energy_eV": 4.19, "bare_electron_affinity_eV": 4.09}, "fit": "1 cell of Bi₂O₂Te(101) on 1 of La₂O₃(01-11), with [010] along [2-1-10], in 27.3 Å² and 65 atoms; the film is strained by +4.7% and −1.4% in the plane and −0.5% along its normal", "values": {"valence_offset_eV": 2.32, "conduction_offset_eV": -2.85, "work_of_separation_J_per_m2": 0.92, "shortest_distance_across_A": 2.14, "interface_dipole_eV": 0.63, "alignment": "straddling (type I), with the lower conduction edge in Bi₂O₂Te and the higher valence edge in Bi₂O₂Te"}, "standard_errors": {}, "definitions": {"valence_offset_eV": "The film's valence edge less the substrate's.", "conduction_offset_eV": "The film's conduction edge less the substrate's.", "work_of_separation_J_per_m2": "The energy to part the interface into two relaxed slabs, with the film still strained.", "shortest_distance_across_A": "The shortest distance between an atom of the substrate and one of the film.", "interface_dipole_eV": "How far joining raises the film's levels against the substrate's, from where a common vacuum level puts them."}, "search": ["the learned potential PET-MAD, with D3's dispersion, relaxed 32 placings, and has a work of separation of 0.95 J/m² for this one", "La₂O₃ ends, before relaxing and in one cell of its face, in O, LaO at 0.8 Å, La at 1.2 Å, O at 1.9 Å", "Bi₂O₂Te ends, before relaxing and in one cell of its face, in Bi, O at 0.4 Å, Te at 1.3 Å, O at 2.3 Å"], "other_endings": [], "bonding": "shortest distance across 2.14 Å (Bi–O, the film's atom first); contacts within 1.17 times their covalent radii and 0.7 Å of both atoms' shortest: Bi–O 3.7 per nm² at 2.14 Å, O–La 3.7 per nm² at 2.71 Å, Te–La 7.3 per nm² at 3.71–3.72 Å", "structure": {"cell_A": [[3.924, 0.0, 0.0], [1.962, 6.963, 0.0], [0.0, 0.0, 56.0]], "symbols": "O La O La O O La O La O O La O La O O La O La O O La O La O O La O La O O La O La O Bi O Te O Bi Bi O Te O Bi Bi O Te O Bi Bi O Te O Bi Bi O Te O Bi Bi O Te O Bi", "substrate_atoms": 35, "positions_from_the_learned_potential_A": [[1.96, 5.97, 6.82], [3.92, 4.84, 7.4], [1.97, 2.83, 7.83], [3.92, 1.05, 7.96], [3.92, 6.9, 8.61], [3.93, 4.35, 9.68], [1.96, 3.18, 10.3], [3.92, 1.31, 10.51], [3.92, 6.43, 10.89], [1.96, 5.31, 11.53], [1.96, 2.65, 12.63], [3.92, 1.53, 13.3], [3.92, 6.63, 13.56], [1.96, 4.78, 13.82], [3.92, 3.65, 14.48], [3.92, 0.99, 15.59], [3.92, 6.83, 16.26], [1.96, 4.98, 16.52], [3.92, 3.12, 16.78], [1.96, 1.99, 17.45], [3.92, 6.3, 18.56], [1.96, 5.17, 19.23], [3.92, 3.32, 19.49], [1.96, 1.46, 19.75], [3.92, 0.34, 20.42], [1.96, 4.59, 21.51], [3.92, 3.49, 22.23], [1.97, 1.69, 22.66], [1.96, 6.73, 22.72], [3.93, 5.57, 23.36], [3.92, 3.08, 24.6], [1.96, 1.92, 25.17], [0.01, 0.02, 25.1], [3.92, 5.31, 25.67], [1.96, 4.08, 26.38], [3.91, 0.8, 49.18], [3.92, 6.58, 48.91], [1.96, 3.02, 48.2], [3.92, 0.04, 47.12], [3.92, 5.84, 46.86], [3.93, 1.87, 45.63], [1.96, 0.59, 45.29], [1.95, 4.36, 44.36], [3.92, 1.19, 43.41], [3.92, 6.95, 43.0], [3.92, 2.96, 41.94], [1.96, 1.79, 41.53], [1.95, 5.61, 40.58], [3.92, 2.43, 39.64], [1.96, 1.23, 39.22], [3.92, 4.21, 38.16], [1.96, 3.04, 37.76], [1.95, 6.86, 36.81], [3.92, 3.68, 35.86], [1.96, 2.48, 35.45], [3.92, 5.45, 34.39], [1.96, 4.28, 33.98], [3.91, 1.15, 32.99], [3.92, 4.77, 32.16], [1.96, 3.61, 31.9], [3.92, 6.42, 30.21], [1.96, 5.36, 30.4], [3.91, 1.36, 28.24], [3.92, 5.15, 28.37], [1.96, 3.81, 28.49]], "relaxed_positions_A": [[1.96, 5.97, 6.82], [3.92, 4.84, 7.4], [1.97, 2.83, 7.83], [3.92, 1.05, 7.96], [3.92, 6.9, 8.61], [3.93, 4.35, 9.68], [1.96, 3.18, 10.3], [3.92, 1.31, 10.51], [3.92, 6.43, 10.89], [1.96, 5.31, 11.53], [1.96, 2.65, 12.63], [3.92, 1.53, 13.3], [3.92, 6.63, 13.56], [1.96, 4.78, 13.82], [3.92, 3.65, 14.48], [3.92, 0.99, 15.59], [3.92, 6.83, 16.26], [1.96, 4.98, 16.52], [3.92, 3.12, 16.78], [1.96, 1.99, 17.45], [3.92, 6.3, 18.56], [1.96, 5.17, 19.23], [3.92, 3.32, 19.49], [1.96, 1.46, 19.75], [3.92, 0.34, 20.42], [1.96, 4.56, 21.51], [3.92, 3.47, 22.25], [1.96, 1.66, 22.66], [1.96, 6.71, 22.74], [3.93, 5.56, 23.38], [3.92, 3.05, 24.61], [1.96, 1.89, 25.2], [0.0, -0.01, 25.12], [3.92, 5.26, 25.7], [1.96, 4.04, 26.41], [3.91, 0.77, 49.26], [3.92, 6.55, 48.99], [1.96, 2.99, 48.28], [3.92, 0.01, 47.2], [3.92, 5.81, 46.94], [3.93, 1.84, 45.71], [1.96, 0.56, 45.37], [1.95, 4.33, 44.44], [3.92, 1.16, 43.49], [3.92, 6.92, 43.08], [3.92, 2.93, 42.02], [1.96, 1.76, 41.61], [1.95, 5.58, 40.66], [3.92, 2.4, 39.71], [1.96, 1.2, 39.3], [3.92, 4.18, 38.24], [1.96, 3.0, 37.84], [1.95, 6.82, 36.88], [3.92, 3.65, 35.94], [1.96, 2.45, 35.53], [3.92, 5.42, 34.46], [1.96, 4.25, 34.06], [3.92, 1.12, 33.08], [3.92, 4.72, 32.24], [1.96, 3.6, 31.98], [3.92, 6.42, 30.23], [1.96, 5.32, 30.44], [3.92, 1.31, 28.3], [3.92, 5.11, 28.41], [1.96, 3.8, 28.53]], "largest_force_eV_per_A": 0.021}, "notes_on_the_results": {"warnings": ["Spin–orbit coupling may close or invert Bi₂O₂Te's gap, so its edges may be out by a few tenths of an eV.", "The joined cell has rearranged, moving an atom of Te in Bi₂O₂Te by 1.5 Å, and another search could end elsewhere.", "The comparison with measurements had no search of the whole zone, and took every spin–orbit shift from r²SCAN, so it doesn't test how the edges of Bi₂O₂Te are found here."]}, "run_times": ["structure search with the learned potential PET-MAD and D3 (65 atoms): 186 s on 16 vCPUs (AMD EPYC).", "r²SCAN+rVV10 potentials and edges of a bulk crystal in our DFT code, 2 runs (5 atoms): 5 to 6 s each on 16 vCPUs (AMD EPYC, Intel Xeon).", "HSE06 band edges of a bulk crystal in our DFT code, 2 runs (5 atoms): 6 to 7 s each on 16 vCPUs (AMD EPYC).", "r²SCAN+rVV10 relaxation of a slab in our DFT code, 3 runs (30 to 65 atoms): 26 to 107 s each on 16 vCPUs (AMD EPYC).", "r²SCAN+rVV10 single point of a slab in our DFT code, 3 runs (30 to 65 atoms): 16 to 75 s each on 16 vCPUs (AMD EPYC).", "HSE06 band edges of La₂O₃, at listed points and over the zone, in our DFT code (5 atoms): 16 s on 16 vCPUs (Intel Xeon).", "HSE06 band edges of Bi₂O₂Te, at listed points and over the zone, in our DFT code (5 atoms): 12 s on 16 vCPUs (AMD EPYC).", "HSE06 band edges of Bi₂O₂Te over the zone, without and with spin–orbit coupling, each started from r²SCAN, in our DFT code (5 atoms): 234 s on 16 vCPUs (Intel Xeon)."]}